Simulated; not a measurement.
{"material": "Pnma Cr₃C(010) on P6₃/mmc MoTe₂(0001)", "family": "metals on semiconductors and insulators", "design": {"substrate": "MoTe2", "film": "Cr3C", "fit": 1}, "method": "One abrupt interface between two stoichiometric slabs in vacuum, at 0 K, with the film strained to the substrate. Indices are on the axes of each space group's standard setting. Each crystal was relaxed beforehand in r²SCAN+rVV10 in VASP. The learned potential PET-MAD ranked its faces and endings, and with D3 chose the arrangement, and but for magnetic metals and some other magnets set the film's thinning and inner displacements and each slab's far face, which DFT holds as they are. r²SCAN+rVV10 in our DFT code (PAW, 480 eV, dipole correction) relaxed up to 6 Å on each side of the interface, and the same atoms of each slab alone, for up to three pairs of endings. The values are those of the pair with the highest work of separation less the cost of its two cuts, which is the potential's less what the bare slabs gain in DFT. Band edges are those of the unstrained bulk crystals in HSE06, plus any spin–orbit shift from r²SCAN in VASP, lined up by the atoms' potentials in each slab's middle, and followed to the interface along any field there.", "check_against_measurements": {"summary": "The barriers were compared with published measurements on 249 pairs, whatever face was measured and with a pair's two barriers related by its measured gap, and were 0.45 eV off for electrons and 0.53 for holes (root mean square), with the largest misses on wide gaps. Their differences between two substrates under one metal beat predicting none, though for electrons only narrowly without the gaps of over 5 eV, but those between two metals on one substrate didn't: they were 0.44 eV off against 0.38, though 70% of those measured at 0.2 eV or more had the right sign. The works were compared with those of 62 pairs, mostly from liquid drops on ceramics or glass and then raised by 28% (the median by which the solid metals' calculated surface energies exceed their liquids' measured surface tensions), and were 0.76 J/m² too high on average, most of all on nitrides, SiC and diamond, and their differences were worse than predicting none (1.04 against 0.54 J/m²). The dipole is unchecked. Where two metals' barriers were calculated to differ by 0.65 eV or more, the measured difference was typically a third of that, so a ranking of metals is the calculation's, and may not hold in real contacts. The 25 electron barriers that were calculated at 0.6 eV or less, with 1.5 eV or more for holes, were 0.5 eV too low on average. About a fifth of the library was added after this comparison: most of its magnets, ordered alloys and semimetals, every crystal of over 24 atoms, and those with Pr, Nd or a noble gas. Eleven electron barriers with those metals, seven of them Cr's, were then 0.77 eV off, or 0.43 without Cr on BN, which was 2.2 eV too low. Three more were stopped unfinished.", "properties": {"electron barrier": {"bar": "missed, with an error in a change of substrate of 0.63 eV, against a bar of 0.40 and 1.31 for predicting no change", "least_change_taken_as_resolved": "0.65 eV"}, "hole barrier": {"bar": "missed, with an error in a change of substrate of 0.80 eV, against a bar of 0.40 and 1.71 for predicting no change", "least_change_taken_as_resolved": "0.8 eV"}}, "failed": {"a barrier's change between two metals on one substrate": "an error of 0.44 eV, against a bar of 0.40 and 0.38 for predicting no change", "work of separation": "an error in a change of 1.04 J/m², against a bar of 0.45 and 0.54 for predicting no change"}}, "known_limit": "Against measurements of liquid metals on crystals with a gap, this method's works of separation did worse than predicting no change. They are those of ideal, clean faces, and can be many times the measured ones, above all on diamond, SiC and nitrides.", "warnings": ["Nothing tests how far the two crystals would react in time, or whether this interface could be grown. Other faces, endings or oxygen contents can give very different values."], "substrate": {"formula": "MoTe2", "space_group": "P6_3/mmc", "lattice_lengths_A": [3.546, 3.546, 14.239], "face": "(0001)", "cells_in_the_ending": 1, "outer_planes_before_relaxing": "Te, Mo at 1.8 Å", "on_the_relaxed_bare_face": "each element's outermost atom lies at a depth of 0.0 Å for Te and 1.8 Å for Mo", "hse06_gap_eV": 1.21, "r2scan_rvv10_gap_without_spin_orbit_coupling_eV": 0.9, "spin_orbit_coupling_included": true, "bare_ionisation_energy_eV": 5.14, "bare_electron_affinity_eV": 3.93}, "film": {"formula": "Cr3C", "space_group": "Pnma", "lattice_lengths_A": [5.187, 6.558, 4.47], "face": "(010)", "cells_in_the_ending": 1, "outer_planes_before_relaxing": "Cr₂, Cr₂ at 0.7 Å, Cr₂C₂ at 2.0 Å", "on_the_relaxed_bare_face": "each element's outermost atom lies at a depth of 0.0 Å for Cr and 1.8 Å for C", "note": "The lattice lengths are the unstrained crystal's, and the bare levels the strained film's.", "bare_work_function_eV": 4.59}, "fit": "4 cells of Cr₃C(010) on 9 of MoTe₂(0001), with [10-2] along [11-20], in 98.0 Å² and 236 atoms; the film is strained by +3.0% and +2.5% in the plane and −2.5% along its normal", "values": {"electron_barrier_eV": 0.58, "hole_barrier_eV": 0.63, "work_of_separation_J_per_m2": 1.74, "shortest_distance_across_A": 2.54, "interface_dipole_eV": 0.08}, "standard_errors": {}, "definitions": {"electron_barrier_eV": "The substrate's conduction edge less the Fermi level.", "hole_barrier_eV": "The Fermi level less the substrate's valence edge.", "work_of_separation_J_per_m2": "The energy to part the interface into two relaxed slabs, with the film still strained.", "shortest_distance_across_A": "The shortest distance between an atom of the substrate and one of the film.", "interface_dipole_eV": "How far joining raises the film's levels against the substrate's, from where a common vacuum level puts them."}, "search": ["the learned potential PET-MAD, with D3's dispersion, relaxed 40 placings of 3 pairs of endings, and has a work of separation of 1.84 J/m² for this one", "MoTe₂ ends, before relaxing and in one cell of its face, in Te, Mo at 1.8 Å", "Cr₃C ends, before relaxing and in one cell of its face, in Cr₂, Cr₂ at 0.7 Å, Cr₂C₂ at 2.0 Å"], "other_endings": ["in the same DFT with Cr₃C ending in Cr₂, Cr₂C₂ at 1.3 Å, Cr₂ at 2.6 Å, which ranks 0.38 J/m² behind: electron barrier 0.46 eV, hole barrier 0.75 eV, dipole −0.08 eV and work of separation 1.53 J/m², with a bare work function of 4.31 eV for Cr₃C and Cr–Te nearest across (its joined cell's furthest atom, of Te, moved 0.45 Å)", "in the same DFT with Cr₃C ending in Cr₂C₂, Cr₂ at 1.3 Å, Cr₂ at 2.0 Å, which ranks 0.83 J/m² behind: electron barrier 0.26 eV, hole barrier 0.95 eV, dipole −0.18 eV and work of separation 0.88 J/m², with a bare work function of 4.02 eV for Cr₃C and Cr–Te nearest across (its joined cell's furthest atom, of C, moved 0.27 Å)"], "bonding": "shortest distance across 2.54 Å (Cr–Te, the film's atom first); contacts within 1.17 times their covalent radii and 0.7 Å of both atoms' shortest: Cr–Te 21.4 per nm² at 2.54–2.95 Å", "structure": {"cell_A": [[10.637, 0.0, 0.0], [-5.319, 9.212, 0.0], [0.0, 0.0, 51.84]], "symbols": "Te Mo Te Te Mo Te Te Mo Te Te Mo Te Te Mo Te Te Mo Te Te Mo Te Te Mo Te Te Mo Te Te Mo Te Te Mo Te Te Mo Te Te Mo Te Te Mo Te Te Mo Te Te Mo Te Te Mo Te Te Mo Te Te Mo Te Te Mo Te Te Mo Te Te Mo Te Te Mo Te Te Mo Te Te Mo Te Te Mo Te Te Mo Te Te Mo Te Te Mo Te Te Mo Te Te Mo Te Te Mo Te Te Mo Te Te Mo Te Te Mo Te Te Mo Te Cr Cr C C Cr Cr Cr Cr Cr Cr C C Cr Cr Cr Cr Cr Cr C C Cr Cr Cr Cr Cr Cr C C Cr Cr Cr Cr Cr Cr C C Cr Cr Cr Cr Cr Cr C C Cr Cr Cr Cr Cr Cr C C Cr Cr Cr Cr Cr Cr C C Cr Cr Cr Cr Cr Cr C C Cr Cr Cr Cr Cr Cr C C Cr Cr Cr Cr Cr Cr C C Cr Cr Cr Cr Cr Cr C C Cr Cr Cr Cr Cr Cr C C Cr Cr Cr Cr Cr Cr C C Cr Cr Cr Cr Cr Cr C C Cr Cr Cr Cr Cr Cr C C Cr Cr Cr Cr", "substrate_atoms": 108, "positions_from_the_learned_potential_A": [[1.77, 1.02, 6.78], [-0.01, 2.05, 8.57], [1.77, 1.02, 10.37], [0.0, 2.05, 13.84], [1.77, 1.02, 15.64], [0.0, 2.05, 17.44], [1.77, 1.02, 20.96], [0.0, 2.05, 22.76], [1.77, 1.02, 24.56], [-0.04, 2.1, 28.13], [1.86, 1.12, 29.77], [0.01, 2.12, 31.44], [-0.0, 4.09, 6.78], [-1.78, 5.12, 8.57], [-0.01, 4.09, 10.37], [-1.77, 5.12, 13.84], [0.0, 4.09, 15.64], [-1.77, 5.12, 17.44], [0.0, 4.09, 20.96], [-1.77, 5.12, 22.76], [0.0, 4.09, 24.56], [-1.7, 5.13, 28.05], [0.2, 4.28, 29.87], [-1.78, 5.18, 31.55], [-1.78, 7.17, 6.78], [-3.55, 8.19, 8.57], [-1.78, 7.16, 10.37], [-3.55, 8.19, 13.84], [-1.77, 7.17, 15.64], [-3.55, 8.19, 17.44], [-1.77, 7.17, 20.96], [-3.55, 8.19, 22.76], [-1.77, 7.17, 24.56], [-3.63, 8.15, 28.12], [-1.64, 7.19, 29.76], [-3.65, 8.14, 31.38], [5.31, 1.02, 6.78], [3.54, 2.05, 8.57], [5.31, 1.02, 10.37], [3.55, 2.05, 13.84], [5.32, 1.02, 15.64], [3.55, 2.05, 17.44], [5.32, 1.02, 20.96], [3.55, 2.05, 22.76], [5.32, 1.02, 24.56], [3.6, 2.09, 28.0], [5.3, 1.04, 29.79], [3.59, 1.82, 31.8], [3.54, 4.09, 6.78], [1.77, 5.12, 8.57], [3.54, 4.09, 10.37], [1.77, 5.12, 13.84], [3.55, 4.09, 15.64], [1.77, 5.12, 17.44], [3.55, 4.09, 20.96], [1.77, 5.12, 22.76], [3.55, 4.09, 24.56], [1.87, 5.06, 27.97], [3.57, 4.11, 29.87], [1.83, 5.01, 32.12], [1.77, 7.17, 6.78], [-0.01, 8.19, 8.57], [1.77, 7.16, 10.37], [0.0, 8.19, 13.84], [1.77, 7.17, 15.64], [0.0, 8.19, 17.44], [1.77, 7.17, 20.96], [0.0, 8.19, 22.76], [1.77, 7.17, 24.56], [0.16, 8.17, 28.04], [2.0, 6.97, 29.79], [0.17, 8.14, 31.53], [8.86, 1.02, 6.78], [7.08, 2.05, 8.57], [8.86, 1.02, 10.37], [7.09, 2.05, 13.84], [8.86, 1.02, 15.64], [7.09, 2.05, 17.44], [8.86, 1.02, 20.96], [7.09, 2.05, 22.76], [8.86, 1.02, 24.56], [7.15, 2.1, 28.11], [8.84, 0.81, 29.88], [7.1, 2.19, 31.45], [7.09, 4.09, 6.78], [5.31, 5.12, 8.57], [7.09, 4.09, 10.37], [5.32, 5.12, 13.84], [7.09, 4.09, 15.64], [5.32, 5.12, 17.44], [7.09, 4.09, 20.96], [5.32, 5.12, 22.76], [7.09, 4.09, 24.56], [5.24, 5.13, 27.98], [7.0, 4.29, 29.79], [5.33, 5.19, 31.84], [5.31, 7.17, 6.78], [3.54, 8.19, 8.57], [5.31, 7.16, 10.37], [3.55, 8.19, 13.84], [5.32, 7.17, 15.64], [3.55, 8.19, 17.44], [5.32, 7.17, 20.96], [3.55, 8.19, 22.76], [5.32, 7.17, 24.56], [3.52, 8.16, 27.94], [4.99, 7.01, 29.83], [3.55, 8.65, 32.34], [3.73, 8.78, 45.05], [8.5, 2.33, 45.05], [0.73, 3.01, 45.06], [-2.29, 4.34, 45.06], [-0.58, 4.2, 44.12], [-0.0, 1.46, 44.12], [8.28, 0.99, 43.22], [7.65, 3.7, 43.22], [-1.37, 5.51, 42.09], [-0.75, 2.81, 42.09], [7.04, 2.17, 42.03], [9.92, 0.76, 42.02], [7.71, 3.7, 40.8], [8.24, 0.96, 40.8], [-0.01, 1.46, 40.08], [-0.55, 4.21, 40.07], [3.74, 8.89, 38.84], [8.44, 2.39, 38.84], [0.61, 2.99, 38.84], [-2.2, 4.45, 38.83], [-0.55, 4.2, 37.64], [0.01, 1.47, 37.63], [8.25, 0.97, 36.88], [7.71, 3.74, 36.86], [-1.32, 5.55, 35.64], [-0.73, 2.82, 35.62], [7.04, 2.18, 35.75], [9.9, 0.73, 35.74], [7.77, 3.67, 34.53], [8.24, 1.01, 34.53], [-0.19, 1.43, 33.85], [-0.39, 4.27, 33.69], [6.39, 4.18, 45.05], [5.84, 6.93, 45.05], [-1.93, 7.62, 45.06], [-4.95, 8.95, 45.06], [-3.24, 8.8, 44.12], [-2.66, 6.06, 44.12], [5.62, 5.6, 43.22], [4.99, 8.31, 43.22], [1.29, 0.91, 42.09], [-3.41, 7.41, 42.09], [4.38, 6.77, 42.03], [7.26, 5.36, 42.02], [5.05, 8.31, 40.8], [5.58, 5.56, 40.8], [-2.67, 6.07, 40.08], [-3.21, 8.82, 40.07], [6.4, 4.29, 38.84], [5.78, 6.99, 38.84], [-2.05, 7.6, 38.84], [-4.86, 9.06, 38.83], [-3.22, 8.82, 37.62], [-2.67, 6.08, 37.63], [5.61, 5.59, 36.86], [5.05, 8.32, 36.86], [1.31, 0.96, 35.6], [-3.42, 7.47, 35.54], [4.48, 6.76, 35.6], [7.26, 5.37, 35.68], [5.07, 8.32, 34.5], [5.64, 5.45, 34.45], [-2.44, 6.02, 33.89], [-3.09, 8.95, 33.78], [-0.26, 6.48, 45.05], [4.51, 0.02, 45.05], [7.38, 0.71, 45.06], [4.36, 2.04, 45.06], [6.07, 1.89, 44.12], [1.33, 8.37, 44.12], [-1.03, 7.9, 43.22], [3.66, 1.4, 43.22], [5.28, 3.21, 42.09], [5.9, 0.5, 42.09], [-2.27, 9.08, 42.03], [0.61, 7.66, 42.02], [3.72, 1.4, 40.8], [-1.07, 7.87, 40.8], [1.31, 8.37, 40.08], [6.1, 1.91, 40.07], [-0.25, 6.59, 38.84], [4.45, 0.08, 38.84], [7.26, 0.69, 38.84], [4.45, 2.15, 38.83], [6.08, 1.91, 37.64], [1.32, 8.37, 37.62], [-1.06, 7.89, 36.86], [3.72, 1.45, 36.87], [5.28, 3.29, 35.62], [5.86, 0.53, 35.57], [-2.19, 9.14, 35.69], [0.57, 7.67, 35.68], [3.7, 1.47, 34.44], [-1.08, 7.92, 34.4], [1.33, 8.41, 33.84], [6.16, 2.17, 33.84], [2.4, 1.87, 45.05], [1.85, 4.63, 45.05], [4.72, 5.31, 45.06], [1.7, 6.64, 45.06], [3.41, 6.5, 44.12], [3.99, 3.76, 44.12], [1.63, 3.3, 43.22], [1.0, 6.01, 43.22], [2.62, 7.82, 42.09], [3.24, 5.11, 42.09], [0.39, 4.47, 42.03], [3.27, 3.06, 42.02], [1.06, 6.01, 40.8], [1.59, 3.26, 40.8], [3.97, 3.77, 40.08], [3.44, 6.51, 40.07], [2.41, 1.98, 38.84], [1.79, 4.69, 38.84], [4.6, 5.3, 38.84], [1.79, 6.75, 38.83], [3.43, 6.51, 37.62], [3.99, 3.78, 37.63], [1.62, 3.28, 36.85], [1.07, 6.03, 36.85], [2.65, 7.82, 35.63], [3.24, 5.12, 35.61], [0.44, 4.48, 35.66], [3.28, 3.08, 35.63], [1.02, 6.06, 34.49], [1.61, 3.26, 34.46], [3.81, 3.77, 33.55], [3.41, 6.42, 33.75]], "relaxed_positions_A": [[1.77, 1.02, 6.78], [-0.01, 2.05, 8.57], [1.77, 1.02, 10.37], [0.0, 2.05, 13.84], [1.77, 1.02, 15.64], [0.0, 2.05, 17.44], [1.77, 1.02, 20.96], [0.0, 2.05, 22.76], [1.77, 1.02, 24.56], [-0.09, 2.13, 28.23], [1.85, 1.14, 29.82], [-0.03, 2.14, 31.46], [-0.0, 4.09, 6.78], [-1.78, 5.12, 8.57], [-0.01, 4.09, 10.37], [-1.77, 5.12, 13.84], [0.0, 4.09, 15.64], [-1.77, 5.12, 17.44], [0.0, 4.09, 20.96], [-1.77, 5.12, 22.76], [0.0, 4.09, 24.56], [-1.72, 5.07, 28.14], [0.27, 4.35, 29.97], [-1.84, 5.16, 31.56], [-1.78, 7.17, 6.78], [-3.55, 8.19, 8.57], [-1.78, 7.16, 10.37], [-3.55, 8.19, 13.84], [-1.77, 7.17, 15.64], [-3.55, 8.19, 17.44], [-1.77, 7.17, 20.96], [-3.55, 8.19, 22.76], [-1.77, 7.17, 24.56], [-3.63, 8.17, 28.12], [-1.71, 7.16, 29.8], [-3.68, 8.16, 31.4], [5.31, 1.02, 6.78], [3.54, 2.05, 8.57], [5.31, 1.02, 10.37], [3.55, 2.05, 13.84], [5.32, 1.02, 15.64], [3.55, 2.05, 17.44], [5.32, 1.02, 20.96], [3.55, 2.05, 22.76], [5.32, 1.02, 24.56], [3.59, 2.04, 27.98], [5.28, 1.04, 29.82], [3.59, 1.85, 31.78], [3.54, 4.09, 6.78], [1.77, 5.12, 8.57], [3.54, 4.09, 10.37], [1.77, 5.12, 13.84], [3.55, 4.09, 15.64], [1.77, 5.12, 17.44], [3.55, 4.09, 20.96], [1.77, 5.12, 22.76], [3.55, 4.09, 24.56], [1.9, 5.08, 28.02], [3.66, 4.06, 29.82], [1.82, 5.04, 32.24], [1.77, 7.17, 6.78], [-0.01, 8.19, 8.57], [1.77, 7.16, 10.37], [0.0, 8.19, 13.84], [1.77, 7.17, 15.64], [0.0, 8.19, 17.44], [1.77, 7.17, 20.96], [0.0, 8.19, 22.76], [1.77, 7.17, 24.56], [0.18, 8.11, 28.13], [2.13, 6.97, 29.86], [0.16, 8.11, 31.51], [8.86, 1.02, 6.78], [7.08, 2.05, 8.57], [8.86, 1.02, 10.37], [7.09, 2.05, 13.84], [8.86, 1.02, 15.64], [7.09, 2.05, 17.44], [8.86, 1.02, 20.96], [7.09, 2.05, 22.76], [8.86, 1.02, 24.56], [7.17, 2.08, 28.17], [8.84, 0.7, 29.95], [7.06, 2.19, 31.47], [7.09, 4.09, 6.78], [5.31, 5.12, 8.57], [7.09, 4.09, 10.37], [5.32, 5.12, 13.84], [7.09, 4.09, 15.64], [5.32, 5.12, 17.44], [7.09, 4.09, 20.96], [5.32, 5.12, 22.76], [7.09, 4.09, 24.56], [5.27, 5.1, 27.89], [6.86, 4.3, 29.83], [5.29, 5.24, 31.92], [5.31, 7.17, 6.78], [3.54, 8.19, 8.57], [5.31, 7.16, 10.37], [3.55, 8.19, 13.84], [5.32, 7.17, 15.64], [3.55, 8.19, 17.44], [5.32, 7.17, 20.96], [3.55, 8.19, 22.76], [5.32, 7.17, 24.56], [3.57, 8.17, 27.94], [5.03, 6.94, 29.78], [3.48, 8.69, 32.47], [3.7, 8.81, 45.17], [8.48, 2.35, 45.16], [0.7, 3.03, 45.18], [-2.31, 4.37, 45.18], [-0.6, 4.22, 44.24], [-0.02, 1.48, 44.24], [8.26, 1.02, 43.34], [7.63, 3.73, 43.34], [-1.39, 5.54, 42.21], [-0.77, 2.83, 42.21], [7.02, 2.19, 42.15], [9.89, 0.78, 42.14], [7.69, 3.73, 40.92], [8.22, 0.98, 40.92], [-0.04, 1.49, 40.2], [-0.58, 4.23, 40.19], [3.72, 8.92, 38.96], [8.41, 2.41, 38.96], [0.59, 3.02, 38.96], [-2.22, 4.47, 38.95], [-0.59, 4.2, 37.74], [0.02, 1.49, 37.72], [8.21, 1.01, 36.97], [7.63, 3.79, 36.97], [-1.36, 5.61, 35.78], [-0.77, 2.88, 35.72], [6.97, 2.22, 35.87], [9.87, 0.77, 35.83], [7.75, 3.7, 34.65], [8.2, 1.06, 34.61], [-0.27, 1.51, 33.91], [-0.37, 4.41, 33.77], [6.36, 4.2, 45.17], [5.82, 6.96, 45.16], [-1.95, 7.64, 45.18], [-4.97, 8.97, 45.18], [-3.26, 8.83, 44.24], [-2.68, 6.09, 44.24], [5.6, 5.62, 43.34], [4.97, 8.33, 43.34], [1.27, 0.93, 42.21], [-3.43, 7.44, 42.21], [4.36, 6.8, 42.15], [7.23, 5.39, 42.14], [5.03, 8.33, 40.92], [5.56, 5.59, 40.92], [-2.7, 6.09, 40.2], [-3.24, 8.84, 40.19], [6.38, 4.31, 38.96], [5.76, 7.02, 38.96], [-2.07, 7.62, 38.96], [-4.88, 9.08, 38.95], [-3.25, 8.84, 37.71], [-2.68, 6.1, 37.74], [5.58, 5.65, 36.96], [5.0, 8.36, 36.97], [1.26, 1.01, 35.66], [-3.43, 7.5, 35.64], [4.48, 6.82, 35.7], [7.23, 5.42, 35.79], [5.02, 8.39, 34.55], [5.64, 5.49, 34.53], [-2.44, 5.93, 33.95], [-3.18, 8.82, 33.89], [-0.29, 6.5, 45.17], [4.49, 0.05, 45.16], [7.35, 0.73, 45.18], [4.34, 2.06, 45.18], [6.05, 1.92, 44.24], [1.3, 8.39, 44.24], [-1.05, 7.93, 43.34], [3.64, 1.42, 43.34], [5.25, 3.23, 42.21], [5.88, 0.53, 42.21], [-2.29, 9.1, 42.15], [0.59, 7.69, 42.14], [3.7, 1.42, 40.92], [-1.09, 7.89, 40.92], [1.29, 8.4, 40.2], [6.07, 1.93, 40.19], [-0.27, 6.61, 38.96], [4.43, 0.11, 38.96], [7.24, 0.71, 38.96], [4.42, 2.17, 38.95], [6.04, 1.91, 37.74], [1.33, 8.4, 37.72], [-1.08, 7.95, 36.96], [3.65, 1.49, 36.95], [5.23, 3.32, 35.69], [5.83, 0.56, 35.65], [-2.23, 9.17, 35.77], [0.56, 7.7, 35.81], [3.61, 1.5, 34.47], [-1.04, 7.96, 34.53], [1.25, 8.4, 33.92], [6.23, 2.2, 33.93], [2.37, 1.9, 45.17], [1.83, 4.65, 45.16], [4.69, 5.34, 45.18], [1.68, 6.67, 45.18], [3.39, 6.52, 44.24], [3.96, 3.78, 44.24], [1.61, 3.32, 43.34], [0.98, 6.03, 43.34], [2.59, 7.84, 42.21], [3.22, 5.13, 42.21], [0.37, 4.49, 42.15], [3.25, 3.08, 42.14], [1.04, 6.03, 40.92], [1.57, 3.28, 40.92], [3.95, 3.79, 40.2], [3.41, 6.54, 40.19], [2.39, 2.01, 38.96], [1.77, 4.71, 38.96], [4.58, 5.32, 38.96], [1.76, 6.78, 38.95], [3.4, 6.52, 37.71], [3.99, 3.8, 37.72], [1.6, 3.34, 36.95], [1.03, 6.06, 36.97], [2.62, 7.84, 35.71], [3.21, 5.17, 35.67], [0.4, 4.53, 35.78], [3.24, 3.11, 35.72], [0.96, 6.09, 34.58], [1.55, 3.33, 34.54], [3.76, 3.71, 33.61], [3.42, 6.43, 33.83]], "largest_force_eV_per_A": 0.06}, "run_times": ["structure search with the learned potential PET-MAD and D3 (236 atoms): 505 s on 16 vCPUs (Intel Xeon).", "r²SCAN+rVV10 potentials and edges of a bulk crystal in our DFT code (6 atoms): 4 s on 16 vCPUs (AMD EPYC).", "HSE06 band edges of a bulk crystal in our DFT code (6 atoms): 31 s on 16 vCPUs (Intel Xeon).", "r²SCAN+rVV10 relaxation of a slab in our DFT code, 9 runs (108 to 236 atoms): 123 to 3,783 s each on 16 vCPUs (Intel Xeon).", "r²SCAN+rVV10 single point of a slab in our DFT code, 3 runs (236 atoms): 629 to 1,181 s each on 60 vCPUs (Intel Xeon).", "r²SCAN+rVV10 single point of a slab in our DFT code, 4 runs (108 to 128 atoms): 159 to 287 s each on 16 vCPUs (Intel Xeon)."]}